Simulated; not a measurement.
{"formula": "RaTcF6", "space_group": "R-3m", "property": "magnetic ground state among collinear orders", "method": {"name": "r²SCAN", "program": "dft", "known_error": "On insulators without a U in our tests, it told rightly whether a magnet has a net moment or is an antiferromagnet in 124 of 135, missed measured ordered moments by 0.4 μB on average, and gave an order to 9 of 22 that really have none."}, "notes": ["The moments are spins alone, and a site's is that within a sphere whose radius is about 0.4 of its atom's shortest bond. That holds only a third to three quarters of a 4d or 5d ion's spin.", "The values with spin–orbit coupling rest on a further run, with no atom moved and the spins started along c. All the others leave it out.", "Nearly all the compounds of Ra from which the hull is built are copies of like elements' compounds, so a missing competing phase is likelier than usual.", "The nearest spins form triangles, whose three spins can't all be opposed. So a non-collinear order, which this search leaves out, may be lower."], "caution": "Some of these results are doubtful; see the notes after them.", "values": {"magnetic_order": "antiferromagnetic", "kind_of_order_is_decided_in_this_method": true, "net_moment_μB_per_formula_unit": 0.0, "site_moments_μB": {"Tc": [1.71, -1.71], "F": [0.07, -0.07]}, "with_spin_orbit": {"sizes_of_spin_moments_μB": {"Tc": 1.71}}, "without_it_on_the_same_k_points": {"sizes_of_spin_moments_μB": {"Tc": 1.71}}, "list_of_orders": [{"order": "the ground state's order (spins opposed in 2/3 of the Tc–Tc pairs at 5.37 Å and 1/3 at 5.98 Å)", "energy_meV_per_magnetic_atom": -1.6}, {"order": "spins opposed in 2/3 of the Tc–Tc pairs at 5.37 Å and 2/3 at 5.98 Å", "energy_meV_per_magnetic_atom": -1.6}, {"order": "spins opposed in none of the Tc–Tc pairs at 5.37 Å and all at 5.98 Å", "energy_meV_per_magnetic_atom": -0.4}, {"order": "parallel spins", "energy_meV_per_magnetic_atom": 0}]}, "structure": {"cell": {"a": 5.373, "c": 15.354}, "sites": [["Ra", "3a", 0, 0, 0], ["Tc", "3b", 0, 0, 0.5], ["F", "18h", 0.1681, 0.8319, 0.2431]], "relaxed_in": "r²SCAN", "starting_structure": "a guess, made by putting other elements into another crystal's structure, with its cell estimated from like compounds, by learned potentials and a fit to DFT's volumes"}, "ground_state": {"method": "r²SCAN", "program": "dft", "energy_above_hull_meV_per_atom": 0}, "notes_on_the_results": {"notes": ["By their coarse meshes of k-points, the list's energies can be several meV off.", "Spins are opposed in 2/3 of the Tc–Tc pairs at 5.37 Å and in 1/3 at 5.98 Å. The spins form alternating (101) layers, 4.5 Å apart.", "This is the lowest state found from five collinear starts. The list's distances and energies, per Tc, are from rougher runs with fewer k-points, on the structure relaxed from parallel spins. With the full k-points, and relaxed only where that promised a gain, this state lies 1.6 meV per Tc below parallel spins. Relaxing this order promised next to no gain, so its structure is the one to which the parallel start relaxed. The list leaves out the state without moments, which lies at +2046.", "Without a U, the gap in r²SCAN of a compound with moments on an open d shell can be several times too narrow."]}}